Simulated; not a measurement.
{"property": "local vibrational modes of a defect", "host": "zinc-blende GaSb", "formula": "GaSb", "defect": "O on a site of Sb", "symbol": "O_Sb", "charge": "+1", "space_group_of_the_host": "F-43m", "series": ["Local modes of an atom on a site of Sb in zinc-blende GaSb", "Local modes of O_Sb in zinc-blende GaSb, by charge", "Local modes of O_Sb(+1) across hosts"], "method": "Every value is calculated by DFT, and not measured, in the plane-wave PAW program VASP 6.6.1, and is in the meta-GGA r²SCAN unless it's under another method's name. The cell has 64 sites, on the lattice of r²SCAN in our DFT code, with a shifted 2×2×2 k-mesh, a cutoff of 500 eV and the PAW files Ga_d_GW, O_GW_new and Sb_GW. Its charge has a uniform background, and its forces no correction for that. Each run began with a rough one in PBEsol, from neutral atoms, whose mismatch in charge can set off a BRMIX warning there. The form and spin that it starts from were the lowest at this charge in HSE06, in a search of many sites, shapes and spins in our DFT code, in which this charge is stable for some Fermi levels. That leaves out states whose carrier spreads into the host's bands. Such a search misses a lower form in about 4% of cases. r²SCAN relaxed that start, and moved the light atom (O#1) by ±0.02 Å along three axes. The other force constants began as the perfect supercell's in r²SCAN, with guessed springs for new bonds. Those that a local mode needs were then calculated, by further moves along it, until at least 95% of it lay along calculated moves. That analysis is by our own code. To compare methods, r²SCAN, the screened hybrid HSE06 and the GGAs PBEsol and RPBE were each set to relax the defect in a cell of 64 sites with one k-point, and to move it there along the highest of those modes, up to three (only the highest of a degenerate set), allowing for a small change in their shape. All keep that one lattice. Each method's own would change its values. There is no dispersion term, spin–orbit coupling, temperature or zero-point expansion of the lattice.", "lab_check": "For modes of heavier atoms, r²SCAN passed a check against 45 measured lines in semiconductors, with none in an oxide. It found no mode for one. Its harmonic values of the rest were 2.0% off on average and 9% at worst, and its changes between defects in one host were 8% off, with the right sign in 269 of the 270 that were over 3%. HSE06 was about 2% off, and PBEsol and RPBE 3 to 4% too low. Over both H and heavier atoms, 45 isotope shifts were 4.6% off. Most of the measured lines were read in abstracts, reviews and tables, and no mode in a gap of the host's bands was among them.", "known_error": "No larger cell was tried in this host. In silicon, a cell of this size with this k-mesh mostly gave wavenumbers up to 3% lower than one of 216 sites, and another structure for H beside Pt or Ag. Harder PAW files at 950 eV changed 115 defects' modes by 0.5% on average and 7% at most. Moving every atom changed three defects' by at most 0.2%. A mode near a band's edge can count as local in one cell and not in another, and one can be missed if it's weakly localised, above all in a gap, or if it lies mostly on a displaced neighbour. Under 1,000 cm⁻¹ HSE06's values, which come from its forces, are now and then rough. ", "definitions": "A local mode here lies outside the perfect crystal's phonon bands (over 1% above their top, or in a gap and 2.5% clear of them), and has at least 30% of its kinetic energy on the light atoms and their neighbours. The defect's other atoms may have modes of their own, which are given apart, and only where they were calculated and lie over 2% above the bands. The point group is that of the atoms within about 3 Å of the defect, to 0.05 Å. Modes that it makes degenerate are given as one, at their mean, since the cell's shape and its k-points can split them, and can lower the point group too. Wavenumbers are harmonic unless they're called anharmonic, and are for each element's commonest isotope. Whether a mode shows in infrared absorption or Raman scattering isn't calculated. A light atom's force constants and own wavenumbers are with every other atom held, along its three principal axes, and aren't lines of a spectrum. Its quartiles are those of the wavenumbers among which its kinetic energy along that axis is shared once all atoms move. Inside the host's bands these are rough, since they rest mostly on the perfect crystal's force constants, and are no sharp lines. A small v is a vacancy.", "structure_in_r²SCAN": {"shape": "One O lies 0.65 Å from a 4-fold site of Sb, with 3 Ga at 2.03 Å.", "point_group": "C3v", "atoms_Å": {"O#1": "0.000 0.000 0.000", "Ga#2": "0.986 -1.468 0.988", "Ga#3": "0.986 0.987 -1.469", "Ga#4": "-1.471 0.986 0.986"}, "largest_force_left_eV/Å": 0.006}, "electrons_in_r²SCAN": {"net_spin_μB": 0, "least_gap_within_one_spin_at_the_k_point_eV": 0.55, "energies_of_other_net_spins_above_it_unrelaxed_with_64_sites_and_one_k_point_eV": {"2 μB": 0.69}}, "top_of_the_host's_phonon_bands_in_r²SCAN": "232 cm⁻¹, from the force constants of a perfect cell of 216 sites. Those lack the long-range field of the longest longitudinal optical waves, which may lie higher, or in a gap. Without that field a gap among the optical bands can also close, and a mode in it then isn't listed.", "local_modes": [{"r²SCAN_wavenumber_cm⁻¹": 371, "degeneracy": 2, "split_in_this_cell_into_cm⁻¹": [371, 370], "lies": "60% above the host's phonon bands", "shares_of_its_kinetic_energy": {"O#1": 0.92, "Ga#2": 0.02, "Ga#3": 0.02, "Ga#4": 0.02}, "isotopes_in_r²SCAN": [{"change": "¹⁸O in place of ¹⁶O at O#1", "wavenumber_cm⁻¹": 351, "shift_cm⁻¹": -19.6}], "by_method_with_64_sites_and_one_k_point_cm⁻¹": {"r²SCAN": 371, "HSE06": 366, "PBEsol": 357, "RPBE": 353}, "methods'_range_as_%_of_their_mean": 5.1}, {"r²SCAN_wavenumber_cm⁻¹": 265, "degeneracy": 1, "lies": "14% above the host's phonon bands", "shares_of_its_kinetic_energy": {"O#1": 0.66, "Ga#4": 0.1, "Ga#2": 0.1, "Ga#3": 0.1}, "moves_for_a_longest_of_1": {"O#1": "-0.57 -0.58 -0.58", "Ga#2": "0.13 -0.02 0.13", "Ga#3": "0.13 0.13 -0.02", "Ga#4": "-0.02 0.13 0.13"}, "changes_of_bonds_with_those_moves": {"O#1–Ga#3": 0.28, "O#1–Ga#2": 0.28, "O#1–Ga#4": 0.29}, "direction_of_O#1's_move": "0° from a ⟨111⟩ direction", "isotopes_in_r²SCAN": [{"change": "¹⁸O in place of ¹⁶O at O#1", "wavenumber_cm⁻¹": 256, "shift_cm⁻¹": -9.6}], "by_method_with_64_sites_and_one_k_point_cm⁻¹": {"r²SCAN": 267, "HSE06": 275, "PBEsol": 252, "RPBE": 253}, "methods'_range_as_%_of_their_mean": 8.9}, {"r²SCAN_wavenumber_cm⁻¹": 176, "degeneracy": 1, "lies": "in the gap between the host's phonon bands, from 161 to 181 cm⁻¹", "shares_of_its_kinetic_energy": {"O#1": 0.13, "Ga#4": 0.09, "Ga#2": 0.09, "Ga#3": 0.09}, "moves_for_a_longest_of_1": {"O#1": "0.58 0.58 0.58", "Ga#2": "0.28 0.03 0.27", "Ga#3": "0.29 0.26 0.02", "Ga#4": "0.04 0.28 0.29"}, "changes_of_bonds_with_those_moves": {"O#1–Ga#3": 0.11, "O#1–Ga#4": 0.11}, "isotopes_in_r²SCAN": [{"change": "¹⁸O in place of ¹⁶O at O#1", "wavenumber_cm⁻¹": 174, "shift_cm⁻¹": -1.5}], "by_method_with_64_sites_and_one_k_point_cm⁻¹": {"r²SCAN": 176, "HSE06": 179, "PBEsol": 170, "RPBE": 172}, "methods'_range_as_%_of_their_mean": 5.1}], "light_atoms_in_r²SCAN": [{"atom": "O#1", "neighbours_Å": {"Ga#3": 2.026, "Ga#2": 2.026, "Ga#4": 2.026}, "principal_axes": [{"axis": "0.08 0.66 -0.74", "force_constant_eV/Å²": 7.56, "own_wavenumber_cm⁻¹": 359, "quartiles_cm⁻¹": [370, 370, 370]}, {"axis": "0.81 -0.48 -0.33", "force_constant_eV/Å²": 7.51, "own_wavenumber_cm⁻¹": 357, "quartiles_cm⁻¹": [370, 370, 370]}, {"axis": "-0.58 -0.58 -0.58", "force_constant_eV/Å²": 3.33, "own_wavenumber_cm⁻¹": 238, "quartiles_cm⁻¹": [190, 270, 270]}]}], "bonds_by_method_with_64_sites_and_one_k_point_Å": {"mean from O#1 to Ga#3, Ga#2 and Ga#4": {"r²SCAN": 2.026, "HSE06": 2.025, "PBEsol": 2.021, "RPBE": 2.046}}, "host_crystal": {"primitive_cell_Å": ["3.0663 -3.0663 0.0000", "-3.0662 0.0000 -3.0659", "3.0663 3.0663 0.0000"], "supercell_matrices": {"64 sites": [[2, 4, 2], [2, 0, 2], [2, 0, -2]]}}, "run_times": ["r²SCAN relaxation, force constants and local modes, in VASP, in the small cell, on a 2×2×2 k-mesh (64 atoms): 9,812 s on 32 vCPUs (Intel Xeon).", "r²SCAN relaxation and displacements, in VASP, in the small cell (64 atoms): 1,571 s on 16 vCPUs (Intel Xeon).", "HSE06 relaxation and displacements, in VASP, in the small cell (64 atoms): 3,248 s on 32 vCPUs (Intel Xeon).", "PBEsol relaxation and displacements, in VASP, in the small cell (64 atoms): 485 s on 16 vCPUs (AMD EPYC).", "RPBE relaxation and displacements, in VASP, in the small cell (64 atoms): 862 s on 16 vCPUs (AMD EPYC).", "r²SCAN single point at another spin, in VASP, in the small cell (64 atoms): 345 s on 32 vCPUs (AMD EPYC)."]}